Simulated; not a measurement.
{"property": "local vibrational modes of a defect", "host": "silicon", "formula": "Si", "defect": "N on a site of Si paired with a vacancy of Si", "symbol": "N_Si–v_Si", "charge": "0", "space_group_of_the_host": "Fd-3m", "series": ["Local modes of N on a site of Si paired with another defect, in silicon", "Local modes of N_Si–v_Si in silicon, by charge", "Local modes of N_Si–v_Si(0) across hosts"], "method": "Every value is calculated by DFT, and not measured, in the plane-wave PAW program VASP 6.6.1, and is in the meta-GGA r²SCAN unless it's under another method's name. The cell has 216 sites, on the lattice of r²SCAN in our DFT code, with one mean-value k-point, a cutoff of 500 eV and the PAW files N_GW_new and Si. Each run began with a rough one in PBEsol. The form and spin that it starts from were the lowest at this charge in HSE06, in a search of many sites, shapes and spins in our DFT code, on an earlier build, in which this charge is stable for some Fermi levels. That leaves out states whose carrier spreads into the host's bands. Such a search misses a lower form in about 4% of cases. r²SCAN relaxed that start, and moved the light atom (N#1) by ±0.02 Å along three axes. The other force constants began as the perfect supercell's in r²SCAN, with guessed springs for new bonds. Those that a local mode needs were then calculated, by further moves along it, until at least 95% of it lay along calculated moves. That analysis is by our own code. To compare methods, r²SCAN, the screened hybrid HSE06 and the GGAs PBEsol and RPBE were each set to relax the defect in a cell of 64 sites with one k-point, and to move it there along the highest of those modes, up to three (only the highest of a degenerate set), allowing for a small change in their shape. All keep that one lattice. Each method's own would change its values. There is no dispersion term, spin–orbit coupling, temperature or zero-point expansion of the lattice.", "lab_check": "For modes of heavier atoms, r²SCAN passed a check against 45 measured lines in semiconductors, with none in an oxide. It found no mode for one. Its harmonic values of the rest were 2.0% off on average and 9% at worst, and its changes between defects in one host were 8% off, with the right sign in 269 of the 270 that were over 3%. HSE06 was about 2% off, and PBEsol and RPBE 3 to 4% too low. Over both H and heavier atoms, 45 isotope shifts were 4.6% off. Most of the measured lines were read in abstracts, reviews and tables, and no mode in a gap of the host's bands was among them.", "known_error": "In four defects in silicon, a 2×2×2 k-mesh changed the local modes in this cell by at most 1.3%. But it changed the two of H beside Pt by 6% and 25%, and H beside Ag didn't converge on it, so a defect with a deep level and a soft bond can be much further off. Harder PAW files at 950 eV changed 115 defects' modes by 0.5% on average and 7% at most. Moving every atom changed three defects' by at most 0.2%. A mode near a band's edge can count as local in one cell and not in another, and one can be missed if it's weakly localised, above all in a gap, or if it lies mostly on a displaced neighbour. Under 1,000 cm⁻¹ HSE06's values, which come from its forces, are now and then rough. ", "definitions": "A local mode here lies outside the perfect crystal's phonon bands (over 1% above their top, or in a gap and 2.5% clear of them), and has at least 30% of its kinetic energy on the light atoms and their neighbours. The defect's other atoms may have modes of their own, which are given apart, and only where they were calculated and lie over 2% above the bands. The point group is that of the atoms within about 3 Å of the defect, to 0.05 Å. Modes that it makes degenerate are given as one, at their mean, since the cell's shape and its k-points can split them, and can lower the point group too. Wavenumbers are harmonic unless they're called anharmonic, and are for each element's commonest isotope. Whether a mode shows in infrared absorption or Raman scattering isn't calculated. A light atom's force constants and own wavenumbers are with every other atom held, along its three principal axes, and aren't lines of a spectrum. Its quartiles are those of the wavenumbers among which its kinetic energy along that axis is shared once all atoms move. Inside the host's bands these are rough, since they rest mostly on the perfect crystal's force constants, and are no sharp lines. A small v is a vacancy.", "structure_in_r²SCAN": {"shape": "One N lies 0.57 Å from a 4-fold site of Si, with 3 Si at 1.84 Å. A 4-fold site of Si is empty, 2.93 Å from the N.", "point_group": "Cs", "atoms_Å": {"N#1": "0.000 0.000 0.000", "Si#2": "0.889 -1.333 -0.897", "Si#3": "-1.333 0.889 -0.898", "Si#4": "0.891 0.890 1.341", "Si#5": "-3.092 -3.093 0.358"}, "largest_force_left_eV/Å": 0.01}, "electrons_in_r²SCAN": {"net_spin_μB": 1, "moments_in_the_atoms'_spheres_μB": {"Si#5": 0.22}, "least_gap_within_one_spin_at_the_k_point_eV": 0.6, "energies_of_other_net_spins_above_it_unrelaxed_with_64_sites_and_one_k_point_eV": {"3 μB": 1.09}}, "top_of_the_host's_phonon_bands_in_r²SCAN": "519 cm⁻¹, from the force constants of a perfect cell of 216 sites.", "local_modes": [{"r²SCAN_wavenumber_cm⁻¹": 673, "degeneracy": 1, "lies": "30% above the host's phonon bands", "shares_of_its_kinetic_energy": {"N#1": 0.79, "Si#3": 0.09, "Si#2": 0.09}, "moves_for_a_longest_of_1": {"N#1": "0.71 -0.71 0.00", "Si#2": "-0.15 0.18 0.08", "Si#3": "-0.18 0.15 -0.08", "Si#4": "-0.07 0.06 0.00"}, "changes_of_bonds_with_those_moves": {"N#1–Si#2": -1.09, "N#1–Si#3": 1.1}, "direction_of_N#1's_move": "0° from a ⟨110⟩ direction", "isotopes_in_r²SCAN": [{"change": "¹⁵N in place of ¹⁴N at N#1", "wavenumber_cm⁻¹": 655, "shift_cm⁻¹": -17.8}], "by_method_with_64_sites_and_one_k_point_cm⁻¹": {"r²SCAN": 668, "HSE06": 683, "PBEsol": 667, "RPBE": 652}, "methods'_range_as_%_of_their_mean": 4.5}, {"r²SCAN_wavenumber_cm⁻¹": 669, "degeneracy": 1, "lies": "29% above the host's phonon bands", "shares_of_its_kinetic_energy": {"N#1": 0.79, "Si#4": 0.11, "Si#2": 0.04, "Si#3": 0.04}, "moves_for_a_longest_of_1": {"N#1": "-0.40 -0.41 -0.82", "Si#2": "-0.01 0.10 0.13", "Si#3": "0.10 -0.01 0.12", "Si#4": "0.13 0.13 0.20"}, "changes_of_bonds_with_those_moves": {"N#1–Si#2": -0.64, "N#1–Si#3": -0.64, "N#1–Si#4": 1.26}, "direction_of_N#1's_move": "20° from a ⟨111⟩ direction", "isotopes_in_r²SCAN": [{"change": "¹⁵N in place of ¹⁴N at N#1", "wavenumber_cm⁻¹": 651, "shift_cm⁻¹": -17.7}, {"change": "³⁰Si in place of ²⁸Si at Si#4", "wavenumber_cm⁻¹": 666, "shift_cm⁻¹": -2.5}], "by_method_with_64_sites_and_one_k_point_cm⁻¹": {"r²SCAN": 660, "HSE06": 678, "PBEsol": 660, "RPBE": 650}, "methods'_range_as_%_of_their_mean": 4.2}], "light_atoms_in_r²SCAN": [{"atom": "N#1", "neighbours_Å": {"Si#2": 1.837, "Si#3": 1.837, "Si#4": 1.84}, "principal_axes": [{"axis": "0.71 -0.70 0.01", "force_constant_eV/Å²": 19.2, "own_wavenumber_cm⁻¹": 610, "quartiles_cm⁻¹": [670, 670, 670]}, {"axis": "0.39 0.42 0.82", "force_constant_eV/Å²": 19.0, "own_wavenumber_cm⁻¹": 607, "quartiles_cm⁻¹": [670, 670, 670]}, {"axis": "0.58 0.58 -0.57", "force_constant_eV/Å²": 5.97, "own_wavenumber_cm⁻¹": 340, "quartiles_cm⁻¹": [270, 330, 410]}]}], "bonds_by_method_with_64_sites_and_one_k_point_Å": {"mean from N#1 to Si#2, Si#3 and Si#4": {"r²SCAN": 1.841, "HSE06": 1.836, "PBEsol": 1.839, "RPBE": 1.85}}, "host_crystal": {"primitive_cell_Å": ["0.0000 2.7221 -2.7221", "-2.7221 -2.7221 0.0000", "0.0000 2.7221 2.7221"], "supercell_matrices": {"216 sites": [[-3, -6, -3], [-3, 0, 3], [-3, 0, -3]], "64 sites": [[-2, -4, -2], [-2, 0, 2], [-2, 0, -2]]}}, "run_times": ["r²SCAN relaxation, force constants and local modes, in VASP, in the main cell (215 atoms): 7,847 s on 32 vCPUs (Intel Xeon).", "r²SCAN relaxation and displacements, in VASP, in the small cell (63 atoms): 642 s on 16 vCPUs (AMD EPYC).", "HSE06 relaxation and displacements, in VASP, in the small cell (63 atoms): 944 s on 32 vCPUs (Intel Xeon).", "PBEsol relaxation and displacements, in VASP, in the small cell (63 atoms): 258 s on 16 vCPUs (AMD EPYC).", "RPBE relaxation and displacements, in VASP, in the small cell (63 atoms): 226 s on 16 vCPUs (Intel Xeon).", "r²SCAN single point at another spin, in VASP, in the small cell (63 atoms): 119 s on 16 vCPUs (AMD EPYC)."]}